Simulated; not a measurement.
{"capacitor": "A film of polar (Pca2₁) ZrO₂ (111), 6 cation planes thick, at the polar bulk's lattice, between Ru(0001) electrodes, polarised upwards, with one O vacancy just above cation plane 1 (by its place in the cubic fluorite), on a site that is fourfold in the bulk", "model": "It's a periodic stack at 0 K, which starts as one domain with abrupt, coherent interfaces, though the search may move their outermost anions. One slab of the electrode joins the film's top to the next image's bottom, which shorts the capacitor. The cell's area is 45.7 Å², each plane has 4 of the film's cations, and the electrodes are strained onto it. Unless a change is named, the film starts stoichiometric, with each face ending in a whole plane of O, one for each outermost cation. Its polar axis is at about 55° to its normal. Polarisation is counted from the cubic fluorite's, with every O kept between its two planes of cations.", "method": "Plane-wave PAW DFT in VASP 6.6.1 at 520 eV, with 4 irreducible k-points, Gaussian smearing of 0.15 eV and no spin. For each face the learned potential PET-MAD proposed structures, from a basin-hopping search of the registry and the outermost atoms' places, at one orientation of the electrode. Where it found several low ones, they were ranked by three DFT steps each, in a film of 4 cation planes whose middle was held as in the bulk. The whole stack's atoms and its third cell vector were then relaxed in r²SCAN+rVV10, with PET-MAD proposing the steps. Every other method is a single point on that structure. In that relaxed stack PET-MAD tried 2 anions to take. After three DFT steps its best starts had 0.00 eV and 0.06 eV (from the unrelaxed site) over the one that was relaxed in r²SCAN+rVV10, as a neutral cell. The defect repeats every 46 Å² (2.2×10¹⁴ cm⁻²), with its nearest image 7.2 Å away. A defect can trade electrons with the electrodes, and a charged one is then a sheet of charge, which can cost more than a dilute one would. The O goes to O₂ at 0 K, with no zero-point energy or correction of the molecule's binding. Where atoms took each other's sites, the defect is given where it ended. The emptied site is carried with the cation planes beside it. The bands' shifts are those of the electrostatic potential at the cations. A barrier is the distance from the Fermi level to the film's band edge, extrapolated to its outermost cations along the straight line of the electrostatic potential at its middle's atoms, whose slope is the field. In a polar (001) fluorite that line is fitted with a tail from each face, which falls to 31% a plane, so its field is the one that the middle would have without the faces' distortions. r²SCAN+rVV10's edges are those of a crystal that repeats the film's middle, on a Γ-centred mesh and without spin–orbit coupling. A layer's offset is null where it lacks a fifth or more of the bulk's anions.", "known_errors": "These energies have no measured values to be checked against. Faces of nearly the same energy can have very different barriers, and the search can miss a lower one. Between HfO₂, Hf₀.₅Zr₀.₅O₂ and ZrO₂ on one electrode, beyond the usual shift between those films, 30% of the barriers differed by over 0.25 eV (14% of their mean), and the worst by 2.5 eV, which can reverse the change on switching. So such a difference may come from the face that was found, and not from the film or electrode.", "numerical_checks": "The relaxation took 6 DFT points, and left a largest force of 0.012 eV/Å. A single point with spin ended with no moment over 0.05 µB.", "doubts": ["Some of these results are doubtful; see the notes after them."], "the_film's_bulk": {"lattice": "stress-free", "atoms_in_its_cell": 12, "that_cell's_r²SCAN+rVV10_edges_A": [5.269, 5.059, 5.081], "angles_deg": [90.0, 90.0, 90.0], "gaps_eV": {"r²SCAN+rVV10": 4.39, "PBEsol": 3.83, "LDA": 3.79, "RPBE": 3.93, "TASK": 5.1, "HSE06": 5.53}, "the_polar_phase's_r²SCAN+rVV10_polarisation_across_the_film_uC_per_cm2": 31.7, "its_PBEsol_optical_permittivity": 5.53}, "the_electrodes": {"crystal": "hcp Ru", "face": "Ru(0001)", "r²SCAN+rVV10_bulk_a_b_c_A": [2.699, 2.699, 4.255], "principal_strains_to_fit_the_film_percent": [3.1, 0.4], "atomic_planes": 6, "atoms_in_its_first_plane": {"Ru": 7}}, "energy_to_make_it_eV": {"r²SCAN+rVV10": 4.98, "PBEsol": 4.51, "LDA": 4.95, "RPBE": 4.06, "the_methods_agree_in_sign": "yes", "PBEsol_on_a_finer_k-mesh": 4.49}, "without_the_defect": {"outcome": "It stays polar, with 112% of the bulk's polarisation across its middle.", "r²SCAN+rVV10_barriers_at_the_bottom_and_top_eV": {"for_electrons": [1.63, 1.86], "for_holes": [2.75, 2.52]}, "r²SCAN+rVV10_upward_field_MV_per_cm": 1.5}, "r²SCAN+rVV10_surroundings": {"the_emptied_site": {"height_above_the_bottom_cation_plane_A": 1.04, "its_nearest_atoms_before_A": "Zr 2.10; Zr 2.12; Zr 2.22; Zr 2.33; O 2.48; O 2.57; O 2.61; O 2.61", "and_after_A": "O 1.92; O 1.95; Zr 2.25; Zr 2.30; O 2.35; Zr 2.44; Zr 2.55; O 2.57"}, "electrons_that_the_electrode's_own_atoms_gain_at_the_bottom_and_top_by_Bader": [0.84, 0.02], "cation_planes_from_the_bottom": {"height_A": [0.0, 3.1, 6.06, 9.02, 11.98, 14.92], "cations'_offset_above_their_layer's_anions_A": [-0.14, 0.2, 0.18, 0.19, 0.19, 0.24], "that_offset_in_the_bulk_A": [0.17, 0.17, 0.17, 0.17, 0.17, 0.17], "states_at_the_Fermi_level_per_eV_and_cation": [0.1, 0.0059, 0.00037, 0.00035, 0.0061, 0.12], "cations'_mean_Bader_charge_e": [2.5, 2.67, 2.68, 2.68, 2.68, 2.52], "that_offset_without_the_defect_A": [0.17, 0.19, 0.18, 0.19, 0.18, 0.23], "the_defect's_shift_of_the_bands_against_the_Fermi_level_eV": [0.27, -0.17, -0.11, -0.06, -0.03, 0.0]}}, "r²SCAN+rVV10_structure": {"formula": "O47Zr24Ru42", "cell_A": [[-3.504, 6.256, 0.0], [-7.305, 0.0, 0.0], [1.878, 1.606, 30.799]], "only_these_atoms_are_printed": "those within 4.5 Å of the defect", "the_emptied_site_x_y_z_A": [-8.94, 5.5, 1.04], "atoms_x_y_z_A": "Ru -6.48 0.23 -2.79; Ru -3.94 1.10 -2.75; Ru -7.99 4.68 -2.66; Ru -3.34 3.77 -2.62; O -1.38 1.39 -0.63; O -8.09 4.86 -0.56; O -3.26 4.19 -0.49; O -5.45 5.18 -0.39; Zr -3.47 0.28 -0.19; Zr -10.76 6.23 -0.16; Zr -5.10 3.10 0.11; O -5.48 0.96 0.12; Zr -8.85 3.20 0.24; O -3.35 2.12 0.79; O -6.94 2.94 1.07; O -0.43 0.33 1.83; O -4.65 3.76 2.16; O -3.31 0.04 2.25; O -9.10 3.53 2.32; Zr -3.46 2.14 2.93; Zr -7.18 2.19 3.00; O -5.41 1.22 3.03; Zr -5.10 5.44 3.20; Zr -8.58 5.42 3.27; O -6.91 4.18 3.69; O -3.14 5.18 4.07; O -8.04 5.91 5.16"}, "notes_on_the_results": {"doubts": ["The polar offset reversed at cation plane 1, so the energy includes that change in the film itself."]}, "run_times": ["r²SCAN+rVV10 relaxation of the film's bulk crystal in VASP (12 atoms): 715 s on 32 vCPUs (AMD EPYC).", "r²SCAN+rVV10, PBEsol, LDA, RPBE, TASK band edges of the film's bulk crystal in VASP (12 atoms): 106 s on 32 vCPUs (AMD EPYC).", "HSE06 band edges of the film's bulk crystal in VASP (12 atoms): 2,530 s on 32 vCPUs (AMD EPYC).", "r²SCAN+rVV10 Berry phases and PBEsol optical permittivity of the film's bulk crystal in VASP (12 atoms): 964 s on 32 vCPUs (AMD EPYC).", "r²SCAN+rVV10 relaxation of an electrode's bulk crystal in VASP (2 atoms): 217 s on 16 vCPUs (AMD EPYC).", "r²SCAN+rVV10 relaxation and single points of a molecule in VASP (2 atoms): 313 s on 16 vCPUs (AMD EPYC).", "search for an interface's structure with the learned potential PET-MAD, 2 runs (78 atoms): 400 to 442 s each on 32 vCPUs (AMD EPYC).", "first relaxation of a capacitor with the learned potential PET-MAD, 5 runs (90 to 114 atoms): 13 to 20 s each on 8 vCPUs (AMD EPYC, Intel Xeon).", "r²SCAN+rVV10 relaxation of a capacitor in VASP, with steps from PET-MAD, 8 runs (90 to 114 atoms): 1,632 to 3,109 s each on 32 vCPUs (AMD EPYC).", "search for a defect's site with the learned potential PET-MAD (114 atoms): 156 s on 32 vCPUs (Intel Xeon).", "r²SCAN+rVV10 single point of a capacitor in VASP, with Bader charges by critic2, 2 runs (113 to 114 atoms): 679 to 968 s each on 32 vCPUs (AMD EPYC).", "PBEsol, LDA, RPBE single points of a capacitor in VASP, 2 runs (113 to 114 atoms): 1,164 to 1,180 s each on 32 vCPUs (AMD EPYC).", "PBEsol single point of a capacitor in VASP, 2 runs (113 to 114 atoms): 878 to 947 s each on 32 vCPUs (AMD EPYC).", "r²SCAN+rVV10 single point of a capacitor with spin in VASP, 2 runs (113 to 114 atoms): 1,905 to 3,964 s each on 32 vCPUs (AMD EPYC).", "TASK single point of a capacitor in VASP (114 atoms): 1,017 s on 32 vCPUs (AMD EPYC).", "r²SCAN+rVV10 band edges and Berry phase of a crystal that repeats the film's middle in VASP (12 atoms): 120 s on 32 vCPUs (AMD EPYC)."]}